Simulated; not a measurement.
{"material": "P6₃/mmc InSe(0001) on Pbcm PbO(100)", "family": "junctions of semiconductors and insulators", "design": {"substrate": "PbO", "film": "InSe", "fit": 1}, "method": "One abrupt interface between two stoichiometric slabs in vacuum, at 0 K, with the film strained to the substrate. Indices are on the axes of each space group's standard setting. Each crystal was relaxed beforehand in r²SCAN+rVV10 in VASP. The learned potential PET-MAD ranked its faces and endings, and with D3 chose the arrangement, and but for magnetic metals and some other magnets set the film's thinning and inner displacements and each slab's far face, which DFT holds as they are. r²SCAN+rVV10 in our DFT code (PAW, 480 eV, dipole correction) relaxed up to 6 Å on each side of the interface, and the same atoms of each slab alone, for up to three pairs of endings. The values are those of the pair with the highest work of separation less the cost of its two cuts, which is the potential's less what the bare slabs gain in DFT. Band edges are those of the unstrained bulk crystals in HSE06, plus any spin–orbit shift from r²SCAN in VASP, lined up by the atoms' potentials in each slab's middle, and followed to the interface along any field there.", "check_against_measurements": {"summary": "The valence offsets were compared with published measurements on 103 pairs, whatever face was measured, and the conduction offsets on 40, many of them derived from measured gaps. They were 0.91 and 0.93 eV off (root mean square). Half of the valence offsets were within 0.38 eV, but 19 missed by over 1 eV, and the worst by 3.9 eV. Sorted afterwards, those with a face that is said to be made neutral by a partly filled plane, or with a warning of a field, did no better than predicting no change, and those with a gap of over 6 eV were about 1.2 eV off. The work and the dipole are unchecked. About a fifth of the library was added after this comparison: most of its magnets, ordered alloys and semimetals, every crystal of over 24 atoms, and those with Pr, Nd or a noble gas.", "properties": {"valence offset": {"bar": "missed, with a mean error in a change of 0.92 eV, against a bar of 0.35 and 1.76 for predicting no change", "least_change_taken_as_resolved": "0.95 eV"}, "conduction offset": {"bar": "missed, with a mean error in a change of 0.70 eV, against a bar of 0.35 and 1.42 for predicting no change", "least_change_taken_as_resolved": "0.95 eV"}}}, "warnings": ["Nothing tests how far the two crystals would react in time, or whether this interface could be grown. Other faces, endings or oxygen contents can give very different values."], "substrate": {"formula": "PbO", "space_group": "Pbcm", "lattice_lengths_A": [5.915, 5.502, 4.724], "face": "(100)", "cells_in_the_ending": 1, "outer_planes_before_relaxing": "Pb₂, O₂ at 0.6 Å, O₂ at 2.2 Å, Pb₂ at 2.7 Å", "on_the_relaxed_bare_face": "each element's outermost atom lies at a depth of 0.0 Å for Pb and 0.6 Å for O", "hse06_gap_eV": 2.9, "r2scan_rvv10_gap_without_spin_orbit_coupling_eV": 2.45, "spin_orbit_coupling_included": true, "bare_ionisation_energy_eV": 5.44, "bare_electron_affinity_eV": 2.54}, "film": {"formula": "InSe", "space_group": "P6_3/mmc", "lattice_lengths_A": [4.026, 4.026, 16.911], "face": "(0001)", "cells_in_the_ending": 1, "outer_planes_before_relaxing": "Se, In at 1.3 Å", "on_the_relaxed_bare_face": "each element's outermost atom lies at a depth of 0.0 Å for Se and 1.2 Å for In", "note": "The lattice lengths are the unstrained crystal's, and the bare levels the strained film's.", "hse06_gap_eV": 1.12, "r2scan_rvv10_gap_without_spin_orbit_coupling_eV": 0.81, "spin_orbit_coupling_included": true, "bare_ionisation_energy_eV": 5.73, "bare_electron_affinity_eV": 4.61}, "fit": "7 cells of InSe(0001) on 4 of PbO(100), with [1-540] along [01-2], in 104.0 Å² and 212 atoms; the film is strained by +3.3% and +2.4% in the plane and −1.9% along its normal", "values": {"valence_offset_eV": -0.05, "conduction_offset_eV": -1.83, "work_of_separation_J_per_m2": 0.28, "shortest_distance_across_A": 3.75, "interface_dipole_eV": 0.24, "alignment": "between types I and II, as the two valence edges are nearly level"}, "standard_errors": {}, "definitions": {"valence_offset_eV": "The film's valence edge less the substrate's.", "conduction_offset_eV": "The film's conduction edge less the substrate's.", "work_of_separation_J_per_m2": "The energy to part the interface into two relaxed slabs, with the film still strained.", "shortest_distance_across_A": "The shortest distance between an atom of the substrate and one of the film.", "interface_dipole_eV": "How far joining raises the film's levels against the substrate's, from where a common vacuum level puts them."}, "search": ["the learned potential PET-MAD, with D3's dispersion, relaxed 32 placings, and has a work of separation of 0.34 J/m² for this one", "PbO ends, before relaxing and in one cell of its face, in Pb₂, O₂ at 0.6 Å, O₂ at 2.2 Å, Pb₂ at 2.7 Å", "InSe ends, before relaxing and in one cell of its face, in Se, In at 1.3 Å"], "other_endings": [], "bonding": "shortest distance across 3.75 Å (Se–Pb, the film's atom first); contacts within 1.17 times their covalent radii and 0.7 Å of both atoms' shortest: none", "structure": {"cell_A": [[9.448, 5.502, 0.0], [-9.448, 5.502, 0.0], [0.0, 0.0, 60.48]], "symbols": "Pb Pb O O O O Pb Pb Pb Pb O O O O Pb Pb Pb Pb O O O O Pb Pb Pb Pb O O O O Pb Pb Pb Pb O O O O Pb Pb Pb Pb O O O O Pb Pb Pb Pb O O O O Pb Pb Pb Pb O O O O Pb Pb Pb Pb O O O O Pb Pb Pb Pb O O O O Pb Pb Pb Pb O O O O Pb Pb Pb Pb O O O O Pb Pb Pb Pb O O O O Pb Pb Pb Pb O O O O Pb Pb Pb Pb O O O O Pb Pb Pb Pb O O O O Pb Pb Se In In Se Se In In Se Se In In Se Se In In Se Se In In Se Se In In Se Se In In Se Se In In Se Se In In Se Se In In Se Se In In Se Se In In Se Se In In Se Se In In Se Se In In Se Se In In Se Se In In Se Se In In Se Se In In Se Se In In Se Se In In Se", "substrate_atoms": 128, "positions_from_the_learned_potential_A": [[-1.17, 8.29, 7.43], [5.92, 5.42, 7.42], [8.28, 4.98, 7.99], [-3.53, 8.73, 7.99], [-3.53, 5.99, 9.58], [-1.17, 7.73, 9.58], [-3.53, 8.17, 10.15], [-1.17, 5.54, 10.14], [-1.18, 8.31, 13.35], [5.9, 5.44, 13.35], [8.27, 5.0, 13.92], [-3.54, 8.76, 13.92], [-3.54, 6.01, 15.52], [-1.18, 7.75, 15.52], [-3.54, 8.2, 16.09], [-1.18, 5.56, 16.09], [-1.18, 8.31, 19.27], [5.9, 5.44, 19.27], [8.27, 5.0, 19.84], [-3.54, 8.76, 19.84], [-3.54, 6.01, 21.43], [-1.18, 7.75, 21.43], [-3.54, 8.2, 22.0], [-1.18, 5.56, 22.0], [-1.21, 8.28, 25.21], [5.88, 5.42, 25.21], [8.26, 4.96, 25.75], [-3.55, 8.74, 25.76], [-3.56, 5.99, 27.37], [-1.2, 7.73, 27.35], [-3.57, 8.19, 27.93], [-1.23, 5.54, 27.94], [3.55, 2.79, 7.43], [1.19, 5.42, 7.42], [3.56, 4.98, 7.99], [1.19, 3.23, 7.99], [-8.26, 5.99, 9.58], [3.56, 2.22, 9.58], [1.2, 2.67, 10.15], [-5.89, 5.54, 10.14], [3.54, 2.81, 13.35], [1.18, 5.44, 13.35], [3.54, 5.0, 13.92], [1.18, 3.25, 13.92], [-8.27, 6.01, 15.52], [3.54, 2.25, 15.52], [1.18, 2.69, 16.09], [-5.9, 5.56, 16.09], [3.54, 2.81, 19.27], [1.18, 5.44, 19.27], [3.54, 5.0, 19.84], [1.18, 3.25, 19.84], [-8.27, 6.01, 21.43], [3.54, 2.25, 21.43], [1.18, 2.69, 22.0], [-5.9, 5.56, 22.0], [3.51, 2.79, 25.21], [1.15, 5.43, 25.24], [3.53, 4.97, 25.77], [1.17, 3.25, 25.78], [-8.28, 5.98, 27.34], [3.54, 2.22, 27.35], [1.17, 2.66, 27.95], [-5.93, 5.53, 27.93], [3.55, 8.29, 7.43], [-8.25, 5.42, 7.42], [-5.89, 4.98, 7.99], [1.19, 8.73, 7.99], [1.19, 5.99, 9.58], [3.56, 7.73, 9.58], [1.2, 8.17, 10.15], [3.56, 5.54, 10.14], [3.54, 8.31, 13.35], [-8.27, 5.44, 13.35], [-5.9, 5.0, 13.92], [1.18, 8.76, 13.92], [1.18, 6.01, 15.52], [3.54, 7.75, 15.52], [1.18, 8.2, 16.09], [3.54, 5.56, 16.09], [3.54, 8.31, 19.27], [-8.27, 5.44, 19.27], [-5.9, 5.0, 19.84], [1.18, 8.76, 19.84], [1.18, 6.01, 21.43], [3.54, 7.75, 21.43], [1.18, 8.2, 22.0], [3.54, 5.56, 22.0], [3.53, 8.27, 25.23], [-8.28, 5.41, 25.21], [-5.91, 4.96, 25.76], [1.18, 8.73, 25.77], [1.17, 5.98, 27.39], [3.53, 7.72, 27.38], [1.15, 8.18, 27.94], [3.52, 5.53, 27.94], [-1.17, 2.79, 7.43], [-3.53, 5.42, 7.42], [-1.17, 4.98, 7.99], [-3.53, 3.23, 7.99], [5.92, 5.99, 9.58], [-1.17, 2.22, 9.58], [-3.53, 2.67, 10.15], [8.28, 5.54, 10.14], [-1.18, 2.81, 13.35], [-3.54, 5.44, 13.35], [-1.18, 5.0, 13.92], [-3.54, 3.25, 13.92], [5.9, 6.01, 15.52], [-1.18, 2.25, 15.52], [-3.54, 2.69, 16.09], [8.27, 5.56, 16.09], [-1.18, 2.81, 19.27], [-3.54, 5.44, 19.27], [-1.18, 5.0, 19.84], [-3.54, 3.25, 19.84], [5.9, 6.01, 21.43], [-1.18, 2.25, 21.43], [-3.54, 2.69, 22.0], [8.27, 5.56, 22.0], [-1.19, 2.78, 25.23], [-3.56, 5.41, 25.22], [-1.19, 4.96, 25.78], [-3.55, 3.23, 25.78], [5.91, 5.98, 27.35], [-1.18, 2.21, 27.38], [-3.55, 2.66, 27.95], [8.26, 5.51, 27.93], [-0.23, 3.85, 53.06], [-2.02, 5.43, 51.85], [-2.03, 5.44, 49.05], [-0.24, 3.86, 47.85], [-2.03, 5.44, 44.75], [-0.23, 3.86, 43.55], [-0.23, 3.86, 40.75], [-2.02, 5.44, 39.55], [-0.24, 3.86, 36.46], [-2.03, 5.44, 35.28], [-2.02, 5.44, 32.49], [-0.24, 3.85, 31.27], [-4.28, 4.64, 53.06], [-6.07, 6.22, 51.85], [-6.08, 6.23, 49.05], [-4.28, 4.65, 47.85], [-6.08, 6.23, 44.75], [-4.28, 4.65, 43.55], [-4.28, 4.65, 40.75], [-6.07, 6.23, 39.55], [-4.29, 4.65, 36.46], [-6.08, 6.23, 35.27], [-6.08, 6.21, 32.47], [-4.26, 4.65, 31.26], [6.52, 6.21, 53.06], [4.72, 7.79, 51.85], [4.72, 7.8, 49.05], [6.51, 6.22, 47.85], [4.72, 7.8, 44.75], [6.52, 6.22, 43.55], [6.52, 6.22, 40.75], [4.72, 7.8, 39.55], [6.51, 6.22, 36.46], [4.72, 7.8, 35.27], [4.74, 7.79, 32.47], [6.51, 6.21, 31.23], [-8.33, 5.43, 53.06], [-0.67, 1.5, 51.85], [-0.68, 1.51, 49.05], [-8.33, 5.44, 47.85], [-0.68, 1.51, 44.75], [-8.33, 5.44, 43.55], [-8.33, 5.43, 40.75], [-0.67, 1.51, 39.55], [-8.33, 5.43, 36.46], [-0.68, 1.51, 35.27], [-0.68, 1.48, 32.46], [-8.33, 5.43, 31.21], [2.47, 7.0, 53.06], [0.68, 8.58, 51.85], [0.67, 8.59, 49.05], [2.46, 7.01, 47.85], [0.67, 8.59, 44.75], [2.47, 7.01, 43.55], [2.47, 7.01, 40.75], [0.68, 8.58, 39.55], [2.46, 7.01, 36.46], [0.67, 8.59, 35.27], [0.67, 8.59, 32.46], [2.48, 7.0, 31.26], [3.82, 3.07, 53.06], [2.02, 4.65, 51.85], [2.02, 4.66, 49.05], [3.81, 3.08, 47.85], [2.02, 4.66, 44.75], [3.82, 3.08, 43.55], [3.82, 3.08, 40.75], [2.03, 4.65, 39.55], [3.81, 3.08, 36.46], [2.02, 4.65, 35.27], [2.03, 4.63, 32.46], [3.81, 3.05, 31.22], [-1.58, 7.78, 53.06], [6.07, 3.86, 51.85], [6.07, 3.87, 49.05], [-1.59, 7.79, 47.85], [6.07, 3.87, 44.75], [-1.58, 7.8, 43.55], [-1.58, 7.79, 40.75], [6.07, 3.87, 39.55], [-1.59, 7.79, 36.46], [6.07, 3.87, 35.26], [6.07, 3.85, 32.45], [-1.57, 7.78, 31.23]], "relaxed_positions_A": [[-1.17, 8.29, 7.43], [5.92, 5.42, 7.42], [8.28, 4.98, 7.99], [-3.53, 8.73, 7.99], [-3.53, 5.99, 9.58], [-1.17, 7.73, 9.58], [-3.53, 8.17, 10.15], [-1.17, 5.54, 10.14], [-1.18, 8.31, 13.35], [5.9, 5.44, 13.35], [8.27, 5.0, 13.92], [-3.54, 8.76, 13.92], [-3.54, 6.01, 15.52], [-1.18, 7.75, 15.52], [-3.54, 8.2, 16.09], [-1.18, 5.56, 16.09], [-1.18, 8.31, 19.27], [5.9, 5.44, 19.27], [8.27, 5.0, 19.84], [-3.54, 8.76, 19.84], [-3.54, 6.01, 21.43], [-1.18, 7.75, 21.43], [-3.54, 8.2, 22.0], [-1.18, 5.56, 22.0], [-1.2, 8.29, 25.2], [5.89, 5.42, 25.21], [8.26, 4.97, 25.77], [-3.56, 8.73, 25.77], [-3.56, 5.98, 27.38], [-1.2, 7.73, 27.35], [-3.57, 8.17, 27.93], [-1.21, 5.55, 27.95], [3.55, 2.79, 7.43], [1.19, 5.42, 7.42], [3.56, 4.98, 7.99], [1.19, 3.23, 7.99], [-8.26, 5.99, 9.58], [3.56, 2.22, 9.58], [1.2, 2.67, 10.15], [-5.89, 5.54, 10.14], [3.54, 2.81, 13.35], [1.18, 5.44, 13.35], [3.54, 5.0, 13.92], [1.18, 3.25, 13.92], [-8.27, 6.01, 15.52], [3.54, 2.25, 15.52], [1.18, 2.69, 16.09], [-5.9, 5.56, 16.09], [3.54, 2.81, 19.27], [1.18, 5.44, 19.27], [3.54, 5.0, 19.84], [1.18, 3.25, 19.84], [-8.27, 6.01, 21.43], [3.54, 2.25, 21.43], [1.18, 2.69, 22.0], [-5.9, 5.56, 22.0], [3.52, 2.8, 25.21], [1.16, 5.42, 25.24], [3.53, 4.97, 25.8], [1.17, 3.24, 25.8], [-8.28, 5.97, 27.35], [3.54, 2.22, 27.36], [1.18, 2.65, 27.94], [-5.93, 5.53, 27.93], [3.55, 8.29, 7.43], [-8.25, 5.42, 7.42], [-5.89, 4.98, 7.99], [1.19, 8.73, 7.99], [1.19, 5.99, 9.58], [3.56, 7.73, 9.58], [1.2, 8.17, 10.15], [3.56, 5.54, 10.14], [3.54, 8.31, 13.35], [-8.27, 5.44, 13.35], [-5.9, 5.0, 13.92], [1.18, 8.76, 13.92], [1.18, 6.01, 15.52], [3.54, 7.75, 15.52], [1.18, 8.2, 16.09], [3.54, 5.56, 16.09], [3.54, 8.31, 19.27], [-8.27, 5.44, 19.27], [-5.9, 5.0, 19.84], [1.18, 8.76, 19.84], [1.18, 6.01, 21.43], [3.54, 7.75, 21.43], [1.18, 8.2, 22.0], [3.54, 5.56, 22.0], [3.53, 8.27, 25.23], [-8.28, 5.4, 25.2], [-5.91, 4.96, 25.79], [1.17, 8.72, 25.78], [1.17, 5.98, 27.4], [3.53, 7.72, 27.39], [1.15, 8.17, 27.94], [3.53, 5.54, 27.95], [-1.17, 2.79, 7.43], [-3.53, 5.42, 7.42], [-1.17, 4.98, 7.99], [-3.53, 3.23, 7.99], [5.92, 5.99, 9.58], [-1.17, 2.22, 9.58], [-3.53, 2.67, 10.15], [8.28, 5.54, 10.14], [-1.18, 2.81, 13.35], [-3.54, 5.44, 13.35], [-1.18, 5.0, 13.92], [-3.54, 3.25, 13.92], [5.9, 6.01, 15.52], [-1.18, 2.25, 15.52], [-3.54, 2.69, 16.09], [8.27, 5.56, 16.09], [-1.18, 2.81, 19.27], [-3.54, 5.44, 19.27], [-1.18, 5.0, 19.84], [-3.54, 3.25, 19.84], [5.9, 6.01, 21.43], [-1.18, 2.25, 21.43], [-3.54, 2.69, 22.0], [8.27, 5.56, 22.0], [-1.19, 2.78, 25.23], [-3.56, 5.41, 25.22], [-1.19, 4.97, 25.81], [-3.55, 3.23, 25.81], [5.9, 5.97, 27.37], [-1.18, 2.21, 27.39], [-3.55, 2.65, 27.95], [8.26, 5.52, 27.93], [-0.23, 3.85, 53.03], [-2.02, 5.43, 51.82], [-2.03, 5.44, 49.02], [-0.24, 3.86, 47.82], [-2.03, 5.44, 44.72], [-0.23, 3.86, 43.52], [-0.23, 3.86, 40.72], [-2.02, 5.44, 39.52], [-0.24, 3.86, 36.43], [-2.03, 5.44, 35.24], [-2.02, 5.44, 32.45], [-0.24, 3.85, 31.26], [-4.28, 4.64, 53.03], [-6.07, 6.22, 51.82], [-6.08, 6.23, 49.02], [-4.28, 4.65, 47.82], [-6.08, 6.23, 44.72], [-4.28, 4.65, 43.52], [-4.28, 4.65, 40.72], [-6.07, 6.22, 39.52], [-4.29, 4.64, 36.43], [-6.08, 6.22, 35.23], [-6.08, 6.22, 32.44], [-4.27, 4.65, 31.25], [6.52, 6.21, 53.03], [4.72, 7.79, 51.82], [4.72, 7.8, 49.02], [6.51, 6.22, 47.82], [4.72, 7.8, 44.72], [6.52, 6.22, 43.52], [6.52, 6.22, 40.72], [4.72, 7.8, 39.52], [6.51, 6.22, 36.43], [4.72, 7.8, 35.24], [4.73, 7.8, 32.44], [6.51, 6.21, 31.23], [-8.33, 5.42, 53.03], [-0.67, 1.5, 51.82], [-0.68, 1.51, 49.02], [-8.33, 5.43, 47.82], [-0.68, 1.51, 44.72], [-8.33, 5.43, 43.52], [-8.33, 5.43, 40.72], [-0.67, 1.51, 39.52], [-8.33, 5.43, 36.43], [-0.68, 1.5, 35.23], [-0.68, 1.49, 32.44], [-8.33, 5.43, 31.21], [2.47, 7.0, 53.03], [0.68, 8.57, 51.82], [0.67, 8.58, 49.02], [2.46, 7.01, 47.82], [0.67, 8.58, 44.72], [2.47, 7.01, 43.52], [2.47, 7.0, 40.72], [0.68, 8.58, 39.52], [2.46, 7.0, 36.43], [0.67, 8.58, 35.23], [0.67, 8.59, 32.43], [2.47, 7.0, 31.25], [3.82, 3.07, 53.03], [2.03, 4.64, 51.82], [2.02, 4.65, 49.02], [3.81, 3.08, 47.82], [2.02, 4.65, 44.72], [3.82, 3.08, 43.52], [3.82, 3.07, 40.72], [2.03, 4.65, 39.52], [3.81, 3.07, 36.43], [2.02, 4.65, 35.23], [2.03, 4.63, 32.44], [3.81, 3.06, 31.21], [-1.58, 7.78, 53.03], [6.07, 3.86, 51.82], [6.07, 3.87, 49.02], [-1.59, 7.79, 47.82], [6.07, 3.87, 44.72], [-1.58, 7.79, 43.52], [-1.58, 7.79, 40.72], [6.07, 3.87, 39.52], [-1.59, 7.79, 36.43], [6.07, 3.86, 35.22], [6.07, 3.85, 32.42], [-1.57, 7.78, 31.22]], "largest_force_eV_per_A": 0.041}, "run_times": ["structure search with the learned potential PET-MAD and D3 (212 atoms): 333 s on 16 vCPUs (Intel Xeon).", "r²SCAN+rVV10 potentials and edges of a bulk crystal in our DFT code, 2 runs (8 atoms): 3 to 8 s each on 16 vCPUs (AMD EPYC, Intel Xeon).", "HSE06 band edges of a bulk crystal in our DFT code, 2 runs (8 atoms): 5 to 14 s each on 16 vCPUs (AMD EPYC, Intel Xeon).", "r²SCAN+rVV10 relaxation of a slab in our DFT code, 3 runs (84 to 212 atoms): 41 to 527 s each on 16 vCPUs (AMD EPYC, Intel Xeon).", "r²SCAN+rVV10 single point of a slab in our DFT code, 3 runs (84 to 212 atoms): 45 to 531 s each on 16 vCPUs (Intel Xeon)."]}